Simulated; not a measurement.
{"reaction": "TaHCl4 + BH3 → TaH2Cl3 + BH2Cl", "what": "Exchange of ligands in the gas: Cl on Ta changes places with H on the B of BH3.", "about": "One reaction of two uncharged molecules in the gas. The first is a precursor for atomic layer or chemical vapour deposition, a fragment of one or the product of its earlier exchanges, and the other a co-reactant, etchant, by-product or radical that it may meet. Such reactions run where doses overlap, and are only analogues of those on a surface. The reaction was listed by rule, so the same pair may react faster in another way, and its molecules may never have been made. Each is taken as a monomer, though some, such as BH3 and many of Al's, dimerise. Formulas show which atoms are joined, and no multiple bonds.", "method": {"program": "PySCF 2.15.1, in Gaussian basis sets with density fitting. Elements beyond Kr have scalar-relativistic core potentials, and lighter ones no relativity.", "search": "The learned potential OrbMol-v2 searched each molecule's shapes, conformers and spins. It sought the path from random guesses with the bonds half made, and by drawing the free molecules together, and followed each saddle down on both sides. Isomers of one complex are taken to interconvert freely.", "structures": "The lowest few forms of each molecule and the lowest path's saddles were relaxed in ωB97X-D3(BJ), in def2-TZVP with def2-SVP on C and H. So were that path's intermediates, and the reactants' complex and the deepest one where the potential binds them by over 34 kJ/mol, in one whole spin. That functional also gave the harmonic vibrations (by finite differences), the dipoles, the Mayer bond orders and the Hirshfeld charges, whose free atoms are spherical, spin-restricted Hartree–Fock ones.", "energies": "Single points on those structures in def2-TZVPD, with no counterpoise correction. ωB97M-V is the main method, and each molecule has the spin that is lowest in it. Open shells are unrestricted, and so is a singlet saddle, pair's complex or molecule with a partly filled d shell, where ωB97X-D3(BJ) finds that lower. Those states were tested for stability only in that functional, from which the others start. The d⁰ molecules of Cr, Ru and Os were tested too, unless a doubt says otherwise, but are taken as open shells only where all four functionals prefer that by 8 kJ/mol or more, since exact exchange favours it. Other singlet molecules are restricted and untested. r²SCAN has no exact exchange, and usually puts barriers too low. Spin–orbit coupling is left out, but for the levels of free O, OH and halogen atoms, which are from separate first-order PBE0 runs in our DFT code.", "CCSD(T)": "On restricted Hartree–Fock orbitals with a frozen core, in def2-TZVPP, plus MP2's change on going to def2-QZVPP. It isn't extrapolated to a complete basis. Transition metals' outer s and p shells, and the d shells of Ga to Br and In to I, are correlated in these valence bases with no counterpoise correction, which overbinds their saddles and complexes (by up to 26 kJ/mol, or 39%, in a few tests in MP2).", "thermal_terms": "Ideal gases at 1 bar, of rigid rotors with unscaled harmonic vibrations, each in one conformer. The entropy of modes under about 100 cm⁻¹ is damped by Grimme's formula. All the methods share these terms.", "rates": "Transition-state theory from the free reactants over each saddle, with Eckart's tunnelling. That is in series with their meeting, as hard spheres 5 Å across, and with the products' parting, by detailed balance with such a meeting (or for a single product, with its falling apart at kT/h). They're forward rates, in the limit of high pressure, with any complex in a steady state. An error of 10 kJ/mol changes one eightfold at 300 °C. The shared entropies' error can be tenfold too, and isn't in the spread."}, "known_errors": ["Against measurements on small molecules, ωB97M-V missed three of our five marks. Its reaction enthalpies are off by 7 kJ/mol on average (8%) in 27 cases with no transition metal, which passed, and by 20 (24%) in 14 with one, which missed. Its 16 rates of abstraction are off threefold on average, which passed. Its 12 other rates are off twentyfold, and their changes between like cases by 106%, which missed. The worst are its only two of transition metals: Ti(NMe2)4 with NH3 is ten million times too slow, for no known reason, and Fe(CO)4 with H2, which changes spin, 20,000 times too fast. Its 20 activation energies are off by 7 kJ/mol (42%), which missed. In that order CCSD(T), which lacks that Ti case, is off by 6%, 16%, elevenfold, eightfold and 21%. Four more cases have no calculated rate. Nearly all the rates are of silanes and germanes, and none is of Mo, W, Ru, Rh or Ir, nor of an exchange between centres, a silylation, an addition to an oxo or a transfer of O.", "In 47 random cases with a rate, most of them small, a separate search from other random starts gave one over ten times higher in 1 (2%), by 300,000 times, and over ten times lower in 2.", "DFT refines only the potential's lowest saddle for a stage, unless that fails. "], "molecules": {"TaHCl4": {"spin": "singlet", "reacting_bonds": ["Ta–Cl 2.27 Å, order 1.20"], "charges_e": ["Ta +0.58"], "dipole_D": 0.38, "symmetry_number": 2}, "BH3": {"spin": "singlet", "reacting_bonds": ["B–H 1.20 Å, order 0.98"], "charges_e": ["B +0.18"], "dipole_D": 0.0, "symmetry_number": 6}, "TaH2Cl3": {"spin": "singlet", "reacting_bonds": ["Ta–H 1.74 Å, order 0.98"], "charges_e": ["Ta +0.57"], "dipole_D": 0.38, "symmetry_number": 2}, "BH2Cl": {"spin": "singlet", "reacting_bonds": ["B–Cl 1.74 Å, order 1.32"], "charges_e": ["B +0.17"], "dipole_D": 0.64, "symmetry_number": 2}}, "reaction_enthalpy_at_298_K_kJ_mol": {"ωB97M-V": 42.8, "PW6B95-D3(BJ)": 45.7, "PBE0-D3(BJ)": 43.7, "r²SCAN-D4": 48.2, "CCSD(T)": 47.8, "range": "5.4 kJ/mol, 12% of their mean size", "signs": "agree"}, "of_which_zero_point_kJ_mol": 2.6, "reaction_entropy_at_298_K_J_mol_K": 17.0, "ωB97M-V_reaction_free_energy_at_1_bar_kJ_mol": {"100 °C": 36.4, "200 °C": 34.7, "300 °C": 33.1, "400 °C": 31.5}, "paths": [{"whole_spin": "singlet", "tries": 64, "path": "The lowest found. A lower one may exist.", "stages": [{"no_barrier": "On the potential the free reactants can fall together into an intermediate with both the old and the new bonds with no barrier. ωB97X-D3(BJ) single points at 20 places on that approach, from +1 to -79 kJ/mol over those molecules in their lowest spins, show none over 4 kJ/mol, though one between two of them wouldn't show, and that functional and basis tend to bind more than ωB97M-V does."}, {"no_barrier": "On the potential the free products can fall together into an intermediate with both the old and the new bonds with no barrier. ωB97X-D3(BJ) single points at 24 places on that approach, from +6 to -140 kJ/mol over those molecules in their lowest spins, show none over 4 kJ/mol, though one between two of them wouldn't show, and that functional and basis tend to bind more than ωB97M-V does."}], "lowest_complexes_found": [{"what": "the reactants' complex", "enthalpy_over_the_free_reactants_at_298_K_kJ_mol": {"ωB97M-V": -128.2, "PW6B95-D3(BJ)": -147.5, "PBE0-D3(BJ)": -151.1, "r²SCAN-D4": -145.4, "range": "22.9 kJ/mol, 16% of their mean size", "signs": "agree"}, "entropy_at_298_K_J_mol_K": -171.2, "parting": ["Ta–Cl 2.30 Å, order 1.20", "B–H 1.26 Å, order 0.61"], "forming": ["Ta–H 2.03 Å, order 0.32", "B–Cl 3.29 Å, order 0.00"], "other_bonds_between_the_two": ["Ta–B 2.23 Å, order 0.64", "Ta–H 2.03 Å, order 0.32", "H–B 1.26 Å, order 0.61"], "charge_on_the_first_reactants_atoms_e": 0.08}, {"what": "an intermediate with both the old and the new bonds", "enthalpy_over_the_free_reactants_at_298_K_kJ_mol": {"ωB97M-V": -78.6, "PW6B95-D3(BJ)": -92.2, "PBE0-D3(BJ)": -96.4, "r²SCAN-D4": -85.1, "range": "17.8 kJ/mol, 20% of their mean size", "signs": "agree"}, "entropy_at_298_K_J_mol_K": -162.5, "parting": ["Ta–Cl 2.68 Å, order 0.39", "B–H 1.27 Å, order 0.61"], "forming": ["Ta–H 1.99 Å, order 0.33", "B–Cl 1.85 Å, order 0.93"], "other_bonds_between_the_two": ["Ta–B 2.31 Å, order 0.41", "Ta–H 1.99 Å, order 0.33"], "charge_on_the_first_reactants_atoms_e": 0.05}]}], "rates": {"no_saddle": "The methods enter only by the reaction's free energy, so their agreement says nothing of the rate's error.", "°C": [100, 200, 300, 400], "log10_rate_constant_cm3_per_molecule_and_s": {"ωB97M-V": [-14.6, -13.2, -12.4, -11.8], "PW6B95-D3(BJ)": [-15.0, -13.6, -12.6, -12.0], "PBE0-D3(BJ)": [-14.7, -13.3, -12.5, -11.8], "r²SCAN-D4": [-15.3, -13.8, -12.9, -12.2], "CCSD(T)": [-15.3, -13.8, -12.8, -12.2], "range": [0.7, 0.6, 0.5, 0.4]}, "ωB97M-V_log10_chance_per_collision": [-5.3, -4.1, -3.3, -2.7], "ωB97M-V_limited_at_300_°C_by": "the products' parting, so this is only a ceiling, and the need to line up can make the real rate far lower"}, "doubts": ["Some of these results are doubtful; see the notes after them."], "notes_on_the_results": {"doubts": ["At 100 °C and 1 bar a complex's free energy in ωB97M-V is 64 kJ/mol under both the free reactants' and the products'. So once collisions have cooled it the pair can be held there, and the products may come far more slowly than this rate, which counts only free reactants."]}, "run_times": ["search over shapes, conformers and spins, with the learned potential OrbMol-v2, 4 runs (4 to 6 atoms): 12 to 31 s each on 4 vCPUs (AMD EPYC).", "ωB97X-D3(BJ) relaxations and vibrations, and single points in four functionals, in PySCF, 3 runs (6 atoms): 204 to 275 s each on 8 vCPUs (Intel Xeon).", "ωB97X-D3(BJ) relaxations and vibrations, and single points in four functionals, in PySCF, 2 runs (4 atoms): 14 to 18 s each on 4 vCPUs (AMD EPYC).", "search for a reaction's path, with the learned potential OrbMol-v2 (10 atoms): 181 s on 16 vCPUs (AMD EPYC).", "ωB97X-D3(BJ) single points along a path, in PySCF, 2 runs (10 atoms): 275 to 476 s each on 8 vCPUs (AMD EPYC).", "ωB97X-D3(BJ) relaxation of a complex, its vibrations, and single points in four functionals, in PySCF, 2 runs (10 atoms): 1,195 to 1,212 s each on 8 vCPUs (AMD EPYC).", "CCSD(T) in a triple-zeta basis, and MP2 in that and a quadruple-zeta one, in PySCF, 2 runs (6 atoms): 424 to 535 s each on 8 vCPUs (AMD EPYC).", "CCSD(T) in a triple-zeta basis, and MP2 in that and a quadruple-zeta one, in PySCF, 2 runs (4 atoms): 5 to 42 s each on 4 vCPUs (AMD EPYC).", "search for forms with the ligands in other places, with the learned potential OrbMol-v2 (6 atoms): 31 s on 4 vCPUs (AMD EPYC)."]}